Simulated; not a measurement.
{"series": "Vacancies, alone or with a guest, diffusing along the coincidence interface of Al3Sc(111) with Si-terminated 3C-SiC(111)", "what_changes": "the moving element", "about": "These values are gathered from the members' own records, and the series may have further members that aren't given here. A pair of members is compared in the methods that have both. The methods disagree on it if two put it in opposite orders, each by more than any stated margin, and it's otherwise too close to tell if one is within that margin. Signs are counted likewise. A percentage is null where the mean size is within the margin. Agreement between methods doesn't show that they're right.", "quantities": [{"quantity": "migration barrier in the easiest direction, in eV", "methods_and_checks": ["r²SCAN forms and saddles in the DFT code, from a learned potential's search, with the other methods as single points on those structures, scaled to their own lattices. They're at 0 K, with one defect in a small periodic cell. Each migration barrier counts from the lowest state in its own cell, so an interface that binds the mover can have a higher one than the crystal and still carry more. A migration barrier leaves out the cost of forming the defect. Antisites weren't sought beside a guest, while one of the host's own defects stands for any small group that was found with that atom less or more. Guests weren't tried inside the liner or cap. This sort missed its lab check, of activation energies along wires' interfaces. Differences between liners or caps were off by 0.39 eV, or 128% of their measured size. Real liners and caps are often amorphous, and ours are crystals."], "members": [{"member": "the Al vacancy", "note": "At the interface its lowest form is Sc on Al and an empty site of Sc, which in r²SCAN is 0.09 eV under the lowest listed one with no antisite.", "r²SCAN": 1.37, "PBEsol": 1.19, "RPBE": 1.2}, {"member": "S in place of Al, with one Al vacancy", "note": "At the interface a lone Al vacancy's lowest form has antisites in r²SCAN. Those weren't sought systematically beside the guest, so the pair may be only metastable, and its values don't compare with that vacancy's.", "r²SCAN": 2.01, "PBEsol": 1.83, "RPBE": 1.73}, {"member": "Cl in place of Al, with one Al vacancy", "note": "For Cl in place of Al, with one Al vacancy, at the interface: in this narrow cell it can travel through its periodic image, by a closed row of displaced atoms or by leaving a part of itself behind, which is no lone defect's route. Such forms, and the hops whose proposed paths do so, were set aside. At the interface a lone Al vacancy's lowest form has antisites in r²SCAN. Those weren't sought systematically beside the guest, so the pair may be only metastable, and its values don't compare with that vacancy's.", "r²SCAN": 2.2, "PBEsol": 1.76, "RPBE": 1.91}, {"member": "the Sc vacancy", "note": "At the interface its lowest form is Al on Sc, Sc on Al and an empty site of Sc, which in r²SCAN is 0.14 eV under the lowest listed one with no antisite.", "r²SCAN": 2.46, "PBEsol": 2.2, "RPBE": 2.16}], "agreement": {"margin": 0.05, "all methods": {"on_each_member's_sign": {"agree": 4, "disagree": 0}, "on_each_pair's_order": {"agree": 5, "disagree": 1}}, "PBEsol against r²SCAN": {"on_each_member's_sign": {"agree": 4, "disagree": 0}, "on_each_pair's_order": {"agree": 5, "disagree": 1}, "mean_difference": -0.265, "mean_absolute_difference_as_percent_of_the_mean_size": 13.2, "mean_absolute_difference_in_changes_between_members_as_percent_of_their_mean_size": 24.9}, "RPBE against r²SCAN": {"on_each_member's_sign": {"agree": 4, "disagree": 0}, "on_each_pair's_order": {"agree": 6, "disagree": 0}, "mean_difference": -0.26, "mean_absolute_difference_as_percent_of_the_mean_size": 12.9, "mean_absolute_difference_in_changes_between_members_as_percent_of_their_mean_size": 11.6}}}, {"quantity": "segregation energy of the lowest state, in eV (negative where it's bound)", "methods_and_checks": ["r²SCAN forms and saddles in the DFT code, from a learned potential's search, with the other methods as single points on those structures, scaled to their own lattices. They're at 0 K, with one defect in a small periodic cell. Each migration barrier counts from the lowest state in its own cell, so an interface that binds the mover can have a higher one than the crystal and still carry more. A migration barrier leaves out the cost of forming the defect. Antisites weren't sought beside a guest, while one of the host's own defects stands for any small group that was found with that atom less or more. Guests weren't tried inside the liner or cap. This sort missed its lab check, of activation energies along wires' interfaces. Differences between liners or caps were off by 0.39 eV, or 128% of their measured size. Real liners and caps are often amorphous, and ours are crystals. "], "members": [{"member": "the Al vacancy", "note": "At the interface its lowest form is Sc on Al and an empty site of Sc, which in r²SCAN is 0.09 eV under the lowest listed one with no antisite.", "r²SCAN": -0.77, "PBEsol": -0.62, "RPBE": -0.58}, {"member": "S in place of Al, with one Al vacancy", "note": "At the interface a lone Al vacancy's lowest form has antisites in r²SCAN. Those weren't sought systematically beside the guest, so the pair may be only metastable, and its values don't compare with that vacancy's.", "r²SCAN": -2.28, "PBEsol": -1.75, "RPBE": -1.84}, {"member": "Cl in place of Al, with one Al vacancy", "note": "For Cl in place of Al, with one Al vacancy, at the interface: in this narrow cell it can travel through its periodic image, by a closed row of displaced atoms or by leaving a part of itself behind, which is no lone defect's route. Such forms, and the hops whose proposed paths do so, were set aside. At the interface a lone Al vacancy's lowest form has antisites in r²SCAN. Those weren't sought systematically beside the guest, so the pair may be only metastable, and its values don't compare with that vacancy's.", "r²SCAN": -2.28, "PBEsol": -1.77, "RPBE": -1.81}, {"member": "the Sc vacancy", "note": "At the interface its lowest form is Al on Sc, Sc on Al and an empty site of Sc, which in r²SCAN is 0.14 eV under the lowest listed one with no antisite.", "r²SCAN": -0.58, "PBEsol": -0.41, "RPBE": -0.39}], "agreement": {"margin": 0.05, "all methods": {"on_each_member's_sign": {"agree": 4, "disagree": 0}, "on_each_pair's_order": {"agree": 5, "disagree": 0, "too_close_to_tell": 1}}, "PBEsol against r²SCAN": {"on_each_member's_sign": {"agree": 4, "disagree": 0}, "on_each_pair's_order": {"agree": 5, "disagree": 0, "too_close_to_tell": 1}, "mean_difference": 0.34, "mean_absolute_difference_as_percent_of_the_mean_size": 23.0, "mean_absolute_difference_in_changes_between_members_as_percent_of_their_mean_size": 22.4}, "RPBE against r²SCAN": {"on_each_member's_sign": {"agree": 4, "disagree": 0}, "on_each_pair's_order": {"agree": 5, "disagree": 0, "too_close_to_tell": 1}, "mean_difference": 0.322, "mean_absolute_difference_as_percent_of_the_mean_size": 21.8, "mean_absolute_difference_in_changes_between_members_as_percent_of_their_mean_size": 16.5}}}, {"quantity": "migration barrier in the easiest direction less the perfect crystal's, in eV", "methods_and_checks": ["r²SCAN forms and saddles in the DFT code, from a learned potential's search, with the other methods as single points on those structures, scaled to their own lattices. They're at 0 K, with one defect in a small periodic cell. Each migration barrier counts from the lowest state in its own cell, so an interface that binds the mover can have a higher one than the crystal and still carry more. A migration barrier leaves out the cost of forming the defect. Antisites weren't sought beside a guest, while one of the host's own defects stands for any small group that was found with that atom less or more. Guests weren't tried inside the liner or cap. This sort missed its lab check, of activation energies along wires' interfaces. Differences between liners or caps were off by 0.39 eV, or 128% of their measured size. Real liners and caps are often amorphous, and ours are crystals."], "members": [{"member": "the Al vacancy", "note": "At the interface its lowest form is Sc on Al and an empty site of Sc, which in r²SCAN is 0.09 eV under the lowest listed one with no antisite.", "r²SCAN": 0.31, "PBEsol": 0.21, "RPBE": 0.29}, {"member": "S in place of Al, with one Al vacancy", "note": "At the interface a lone Al vacancy's lowest form has antisites in r²SCAN. Those weren't sought systematically beside the guest, so the pair may be only metastable, and its values don't compare with that vacancy's.", "r²SCAN": 0.61, "PBEsol": 0.48, "RPBE": 0.5}, {"member": "Cl in place of Al, with one Al vacancy", "note": "For Cl in place of Al, with one Al vacancy, at the interface: in this narrow cell it can travel through its periodic image, by a closed row of displaced atoms or by leaving a part of itself behind, which is no lone defect's route. Such forms, and the hops whose proposed paths do so, were set aside. At the interface a lone Al vacancy's lowest form has antisites in r²SCAN. Those weren't sought systematically beside the guest, so the pair may be only metastable, and its values don't compare with that vacancy's.", "r²SCAN": 0.61, "PBEsol": 0.25, "RPBE": 0.5}, {"member": "the Sc vacancy", "note": "At the interface its lowest form is Al on Sc, Sc on Al and an empty site of Sc, which in r²SCAN is 0.14 eV under the lowest listed one with no antisite.", "r²SCAN": -1.42, "PBEsol": -1.32, "RPBE": -1.07}], "agreement": {"margin": 0.05, "all methods": {"on_each_member's_sign": {"agree": 4, "disagree": 0}, "on_each_pair's_order": {"agree": 4, "disagree": 0, "too_close_to_tell": 2}}, "PBEsol against r²SCAN": {"on_each_member's_sign": {"agree": 4, "disagree": 0}, "on_each_pair's_order": {"agree": 4, "disagree": 0, "too_close_to_tell": 2}, "mean_difference": -0.123, "mean_absolute_difference_as_percent_of_the_mean_size": 23.4, "mean_absolute_difference_in_changes_between_members_as_percent_of_their_mean_size": 22.1}, "RPBE against r²SCAN": {"on_each_member's_sign": {"agree": 4, "disagree": 0}, "on_each_pair's_order": {"agree": 5, "disagree": 0, "too_close_to_tell": 1}, "mean_difference": 0.0275, "mean_absolute_difference_as_percent_of_the_mean_size": 20.0, "mean_absolute_difference_in_changes_between_members_as_percent_of_their_mean_size": 23.0}}}, {"quantity": "activation energy of that mover's dilute flux in the easiest direction less the perfect crystal's, in eV (with the segregation energy counted)", "methods_and_checks": ["r²SCAN forms and saddles in the DFT code, from a learned potential's search, with the other methods as single points on those structures, scaled to their own lattices. They're at 0 K, with one defect in a small periodic cell. Each migration barrier counts from the lowest state in its own cell, so an interface that binds the mover can have a higher one than the crystal and still carry more. A migration barrier leaves out the cost of forming the defect. Antisites weren't sought beside a guest, while one of the host's own defects stands for any small group that was found with that atom less or more. Guests weren't tried inside the liner or cap. This sort missed its lab check, of activation energies along wires' interfaces. Differences between liners or caps were off by 0.39 eV, or 128% of their measured size. Real liners and caps are often amorphous, and ours are crystals. "], "members": [{"member": "the Al vacancy", "note": "At the interface its lowest form is Sc on Al and an empty site of Sc, which in r²SCAN is 0.09 eV under the lowest listed one with no antisite.", "r²SCAN": -0.46, "PBEsol": -0.41, "RPBE": -0.28}, {"member": "S in place of Al, with one Al vacancy", "note": "At the interface a lone Al vacancy's lowest form has antisites in r²SCAN. Those weren't sought systematically beside the guest, so the pair may be only metastable, and its values don't compare with that vacancy's.", "r²SCAN": -1.67, "PBEsol": -1.27, "RPBE": -1.34}, {"member": "Cl in place of Al, with one Al vacancy", "note": "For Cl in place of Al, with one Al vacancy, at the interface: in this narrow cell it can travel through its periodic image, by a closed row of displaced atoms or by leaving a part of itself behind, which is no lone defect's route. Such forms, and the hops whose proposed paths do so, were set aside. At the interface a lone Al vacancy's lowest form has antisites in r²SCAN. Those weren't sought systematically beside the guest, so the pair may be only metastable, and its values don't compare with that vacancy's.", "r²SCAN": -1.67, "PBEsol": -1.52, "RPBE": -1.31}, {"member": "the Sc vacancy", "note": "At the interface its lowest form is Al on Sc, Sc on Al and an empty site of Sc, which in r²SCAN is 0.14 eV under the lowest listed one with no antisite.", "r²SCAN": -2.0, "PBEsol": -1.73, "RPBE": -1.46}], "agreement": {"margin": 0.05, "all methods": {"on_each_member's_sign": {"agree": 4, "disagree": 0}, "on_each_pair's_order": {"agree": 5, "disagree": 0, "too_close_to_tell": 1}}, "PBEsol against r²SCAN": {"on_each_member's_sign": {"agree": 4, "disagree": 0}, "on_each_pair's_order": {"agree": 5, "disagree": 0, "too_close_to_tell": 1}, "mean_difference": 0.217, "mean_absolute_difference_as_percent_of_the_mean_size": 15.0, "mean_absolute_difference_in_changes_between_members_as_percent_of_their_mean_size": 25.3}, "RPBE against r²SCAN": {"on_each_member's_sign": {"agree": 4, "disagree": 0}, "on_each_pair's_order": {"agree": 5, "disagree": 0, "too_close_to_tell": 1}, "mean_difference": 0.352, "mean_absolute_difference_as_percent_of_the_mean_size": 24.3, "mean_absolute_difference_in_changes_between_members_as_percent_of_their_mean_size": 24.0}}}]}